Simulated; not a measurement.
{"formula": "Nb4GaSb2", "space_group": "I4/mcm", "property": "Bader charges", "method": {"name": "r²SCAN, with Bader's analysis of the density", "program": "our DFT code", "known_error": "In our tests on over 100 crystals, our DFT code's and VASP's mean charges of an element differed by 0.01 e in the median, and by about 0.3 e at most, in perchlorates, where our DFT code's match a calculation with all the electrons."}, "notes": ["A Bader charge is not an oxidation state: in a salt it's usually smaller, and in an alloy it also counts how the atoms share the space.", "Our own script averages the atoms' charges, and gives any maximum of the density on a bond between two like atoms of a non-metal or metalloid to those atoms.", "Electrons between the atoms, as in an electride, count as an atom's unless the density has a maximum there.", "The values leave out spin–orbit coupling."], "structure": {"cell": {"a": 10.478, "c": 4.986}, "sites": [["Nb", "16k", 0.0862, 0.2102, 0], ["Ga", "4a", 0, 0, 0.25], ["Sb", "8h", 0.1432, 0.6432, 0]], "relaxed_in": "r²SCAN", "starting_structure": "a guess, made by putting other elements into another crystal's structure, and relaxing or resizing it with learned potentials"}, "values": {"mean_charges_e": {"Nb": 0.68, "Ga": -0.87, "Sb": -0.93}, "mean_basin_volumes_Å3": {"Nb": 16.5, "Ga": 15.2, "Sb": 27.8}}, "ground_state": {"method": "r²SCAN", "program": "our DFT code", "energy_above_hull_meV_per_atom": 0, "magnetic_order": "none"}, "run_times": {"this_property": ["Our DFT code, r²SCAN single point with Bader charges (14 atoms, 320 k-points): 39 s on 4 vCPUs (AMD EPYC)."]}}